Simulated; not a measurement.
{"property": "segregation of a dopant, solute or vacancy to a planar fault", "host": "InAs", "host_structure": "zinc-blende", "fault": "coherent twin boundary on (1 1 1)", "guest": "O on a site of As, at a charge of +1", "series": ["Guests on sites of As at the coherent twin boundary on (1 1 1) in zinc-blende InAs"], "definition": "A segregation energy is that of the cell with the guest at a site, less that with it at the reference, 8.4 Å from the fault's middle. A negative one means that the fault binds the guest. The twin is a rotated one, which keeps the crystal's polarity. The cell has a uniform background of opposite charge, and no free carriers. The record is for this charge alone, which needn't be the stable one. The fault is polar: in r²SCAN an electron's potential energy steps by +0.012 eV across it, as the height rises towards the cation face. So a positive guest lies 0.012 eV higher anywhere below the fault, until free carriers screen the step. Its energies are shifted to count from the crystal on the other side, with the repeated cell's own field taken out. Every method takes r²SCAN's step, so they agree more than they otherwise would.", "method": "r²SCAN, with plane waves and PAW, in a fixed periodic cell of 240 sites, in which the faults lie 18 Å apart and the guest 15.0 Å from its images. The learned potential PET-MAD, which knows no charge, relaxed 20 starts, with the guest or its neighbours pushed off each site. r²SCAN relaxed every atom, from each ideal site and from a form off it, and from six pushes of the guest or a neighbour, shaken and without symmetry. The plane waves faded out smoothly about a cutoff of 540 eV, with Gaussian smearing of 0.01 eV, and energies are taken to zero width. The k-mesh was 2×2×1, shifted off Γ. The DFT code's search for lower electronic states ran on each final structure, and included magnetic ones. HSE06 and PBEsol repeated the main sites as single points on r²SCAN's structures, at 510 and 510 eV. The structures were scaled by 0.996 for PBEsol, which brings the pure host to that functional's own volume. There is no spin–orbit coupling, and no vibration or temperature. Neighbours are listed out to 3.23 Å, or to 1.22 times the nearest one's distance if that is more.", "known_errors": "No segregation energy has been checked against a measurement. Wider or longer cells moved ten guests' energies by 0.003 eV (3%) on average, and at most by 0.019. A search with about three times the starts, and harder shakes, changed one of 32 cases drawn at random by over 0.01 eV: an interstitial H, by 0.08. None of those guests had a lone pair.", "segregation_energy_on_the_site_nearest_the_fault's_middle_eV": {"r2SCAN": -0.045, "HSE06": -0.052, "PBEsol": -0.049}, "agreement": "The methods agree on the sign. They span 0.007, or 14% of their mean size.", "sites": [{"height_ang": 1.33, "segregation_energy_eV": {"r2SCAN": -0.045, "HSE06": -0.052, "PBEsol": -0.049}, "r2SCAN": {"without_the_guest": {"stacking": "hexagonal", "neighbours_ang": "3 In at 2.645, 1 In at 2.654", "bader_charge_e": -0.85}, "neighbours_ang": "3 In at 2.200", "move_off_the_site_ang": 0.53, "bader_charge_e": -1.26, "gap_on_a_mesh_that_misses_the_band_edges_eV": 0.89}}, {"height_ang": -2.21, "segregation_energy_eV": {"r2SCAN": 0.014, "HSE06": 0.014, "PBEsol": 0.014}, "r2SCAN": {"without_the_guest": {"stacking": "cubic", "neighbours_ang": "4 In at 2.647", "bader_charge_e": -0.85}, "neighbours_ang": "3 In at 2.205", "move_off_the_site_ang": 0.49, "bader_charge_e": -1.26, "gap_on_a_mesh_that_misses_the_band_edges_eV": 0.85}}, {"height_ang": 4.85, "segregation_energy_eV": {"r2SCAN": 0.004}, "r2SCAN": {"without_the_guest": {"stacking": "cubic", "neighbours_ang": "4 In at 2.645", "bader_charge_e": -0.84}, "neighbours_ang": "3 In at 2.205", "move_off_the_site_ang": 0.48, "bader_charge_e": -1.26, "gap_on_a_mesh_that_misses_the_band_edges_eV": 0.85}}, {"height_ang": -5.74, "segregation_energy_eV": {"r2SCAN": 0.012}, "r2SCAN": {"without_the_guest": {"stacking": "cubic", "neighbours_ang": "4 In at 2.645", "bader_charge_e": -0.84}, "neighbours_ang": "3 In at 2.205", "move_off_the_site_ang": 0.48, "bader_charge_e": -1.26, "gap_on_a_mesh_that_misses_the_band_edges_eV": 0.84}}, {"height_ang": 8.38, "role": "the reference", "stands_at_eV": 0.0, "r2SCAN": {"without_the_guest": {"stacking": "cubic", "neighbours_ang": "4 In at 2.645", "bader_charge_e": -0.84}, "neighbours_ang": "3 In at 2.205", "move_off_the_site_ang": 0.48, "bader_charge_e": -1.26, "gap_on_a_mesh_that_misses_the_band_edges_eV": 0.86}}], "clean_fault_r2SCAN": {"energy_mJ_per_m2": 13.7, "expansion_along_the_normal_ang": 0.008, "volume_for_each_site_ang3": 28.51}, "perfect_crystal_r2SCAN": {"space_group": "F-43m (216)", "unstrained_cell_to_which_the_indices_refer": {"a_ang": 6.109, "b_ang": 6.109, "c_ang": 6.109, "alpha": 90.0, "beta": 90.0, "gamma": 90.0}, "bulk_modulus_at_fixed_shape_and_sites_GPa": 57, "unstrained_gap_eV": 0.09}, "structures_r2SCAN": {"about": "The atoms are those nearest the guest, in Å from it, with z along the fault's normal.", "cell_ang": [[12.959, -7.482, 0.0], [0.0, 14.964, 0.0], [0.0, 0.0, 35.287]], "at_a_height_of_1.33_ang": ["O 0.000 0.000 0.000", "In 0.320 -1.988 0.885", "In -1.562 1.271 0.886", "In 0.291 0.168 -2.176", "In 2.979 1.720 1.195", "As -1.756 -3.461 0.150", "As -3.875 0.210 0.150", "As 0.403 -2.245 -3.284", "As -1.743 1.471 -3.284", "As 0.436 -2.153 3.564", "As -1.647 1.454 3.564", "As 2.518 -3.366 0.166", "As -1.657 3.864 0.166", "As 2.463 1.422 -3.209", "In -3.926 -2.266 1.057", "In -1.773 -3.523 -2.497", "In -3.937 0.226 -2.497", "As 2.605 1.504 3.747", "As 2.579 4.058 0.153", "As 4.804 0.205 0.153"], "at_the_reference": ["O 0.000 0.000 0.000", "In 0.297 -1.999 0.881", "In -1.583 1.257 0.881", "In 0.277 0.160 -2.183", "In 2.922 1.687 1.182", "As -1.775 -3.476 0.132", "As -3.898 0.201 0.132", "As -1.792 -1.035 -3.324", "As -1.681 1.434 3.557", "As 0.401 -2.174 3.557", "As 2.456 -0.993 -3.248", "As 0.368 2.623 -3.248", "As 2.480 -3.397 0.150", "As -1.702 3.846 0.150", "In -3.948 -2.279 1.032", "In -1.805 -3.543 -2.507", "In -3.971 0.208 -2.507", "As 2.550 4.028 0.133", "As 4.763 0.194 0.133", "As 2.567 1.482 3.737"]}, "run_times": ["r²SCAN relaxation of the perfect crystal, in the DFT code (2 atoms): 10 s on 8 vCPUs (AMD EPYC).", "r²SCAN relaxation of a fault, with single points of it and of the perfect crystal, in the DFT code, 2 runs (20 to 40 atoms): 141 to 866 s each on 16 vCPUs (AMD EPYC, Intel Xeon).", "a search of a guest's sites and forms on the learned potential PET-MAD (240 atoms): 101 s on 16 vCPUs (AMD EPYC).", "r²SCAN runs of the wide cell without a guest, in the DFT code, 2 runs (240 atoms): 192 to 528 s each on 16 vCPUs (AMD EPYC, Intel Xeon).", "r²SCAN relaxation and single point of a guest at one site, in the DFT code, 40 runs (240 atoms): 52 to 91 s each on one H100.", "HSE06 single points on r²SCAN's structures, in the DFT code (240 atoms): 246 s on one H100.", "PBEsol search for the perfect crystal's volume, in the DFT code (2 atoms): 4 s on 8 vCPUs (AMD EPYC).", "PBEsol single points on r²SCAN's structures, in the DFT code, 3 runs (240 atoms): 32 to 34 s each on one H100."]}